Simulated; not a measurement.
{"material": "P4₂/mnm GeO₂(110) on F-43m CdSe(110)", "family": "junctions of semiconductors and insulators", "design": {"substrate": "CdSe F-43m", "film": "GeO2", "fit": 1}, "method": "One abrupt interface between two stoichiometric slabs in vacuum, at 0 K, with the film strained to the substrate. Indices are on the axes of each space group's standard setting. Each crystal was relaxed beforehand in r²SCAN+rVV10 in VASP. The learned potential PET-MAD ranked its faces and endings, and with D3 chose the arrangement, and but for magnetic metals and some other magnets set the film's thinning and inner displacements and each slab's far face, which DFT holds as they are. r²SCAN+rVV10 in our DFT code (PAW, 480 eV, dipole correction) relaxed up to 6 Å on each side of the interface, and the same atoms of each slab alone, for up to three pairs of endings. The values are those of the pair with the highest work of separation less the cost of its two cuts, which is the potential's less what the bare slabs gain in DFT. Band edges are those of the unstrained bulk crystals in HSE06, plus any spin–orbit shift from r²SCAN in VASP, lined up by the atoms' potentials in each slab's middle, and followed to the interface along any field there.", "check_against_measurements": {"summary": "The valence offsets were compared with published measurements on 103 pairs, whatever face was measured, and the conduction offsets on 40, many of them derived from measured gaps. They were 0.91 and 0.93 eV off (root mean square). Half of the valence offsets were within 0.38 eV, but 19 missed by over 1 eV, and the worst by 3.9 eV. Sorted afterwards, those with a face that is said to be made neutral by a partly filled plane, or with a warning of a field, did no better than predicting no change, and those with a gap of over 6 eV were about 1.2 eV off. The work and the dipole are unchecked. About a fifth of the library was added after this comparison: most of its magnets, ordered alloys and semimetals, every crystal of over 24 atoms, and those with Pr, Nd or a noble gas.", "properties": {"valence offset": {"bar": "missed, with a mean error in a change of 0.92 eV, against a bar of 0.35 and 1.76 for predicting no change", "least_change_taken_as_resolved": "0.95 eV"}, "conduction offset": {"bar": "missed, with a mean error in a change of 0.70 eV, against a bar of 0.35 and 1.42 for predicting no change", "least_change_taken_as_resolved": "0.95 eV"}}}, "known_limit": "Our DFT code often warns that a k-mesh, which is shifted off Γ, lacks the crystal's symmetry. For 107 bulk crystals with that warning, the HSE06 gaps were within 0.1 eV of VASP's. Its effect on the slabs is untested.", "warnings": ["Nothing tests how far the two crystals would react in time, or whether this interface could be grown. Other faces, endings or oxygen contents can give very different values."], "substrate": {"formula": "CdSe", "space_group": "F-43m", "lattice_lengths_A": [6.111, 6.111, 6.111], "face": "(110)", "cells_in_the_ending": 1, "outer_planes_before_relaxing": "CdSe, CdSe at 2.2 Å", "on_the_relaxed_bare_face": "each element's outermost atom lies at a depth of 0.0 Å for Se and 0.7 Å for Cd", "hse06_gap_eV": 1.39, "r2scan_rvv10_gap_without_spin_orbit_coupling_eV": 1.01, "spin_orbit_coupling_included": true, "bare_ionisation_energy_eV": 6.18, "bare_electron_affinity_eV": 4.79}, "film": {"formula": "GeO2", "space_group": "P4_2/mnm", "lattice_lengths_A": [4.4, 4.4, 2.875], "face": "(110)", "cells_in_the_ending": 1, "outer_planes_before_relaxing": "O, Ge₂O₂ at 1.2 Å, O at 2.4 Å", "on_the_relaxed_bare_face": "each element's outermost atom lies at a depth of 0.0 Å for O and 1.1 Å for Ge", "note": "The lattice lengths are the unstrained crystal's, and the bare levels the strained film's.", "hse06_gap_eV": 3.75, "r2scan_rvv10_gap_without_spin_orbit_coupling_eV": 2.51, "spin_orbit_coupling_included": true, "bare_ionisation_energy_eV": 9.44, "bare_electron_affinity_eV": 5.69}, "fit": "3 cells of GeO₂(110) on 2 of CdSe(110), with [1-10] along [001], in 52.8 Å² and 152 atoms; the film is strained by +0.2% and −1.8% in the plane and +0.1% along its normal", "values": {"valence_offset_eV": -2.13, "conduction_offset_eV": 0.23, "work_of_separation_J_per_m2": 0.93, "shortest_distance_across_A": 2.24, "interface_dipole_eV": 1.13, "alignment": "straddling (type I), with the lower conduction edge in CdSe and the higher valence edge in CdSe"}, "standard_errors": {}, "definitions": {"valence_offset_eV": "The film's valence edge less the substrate's.", "conduction_offset_eV": "The film's conduction edge less the substrate's.", "work_of_separation_J_per_m2": "The energy to part the interface into two relaxed slabs, with the film still strained.", "shortest_distance_across_A": "The shortest distance between an atom of the substrate and one of the film.", "interface_dipole_eV": "How far joining raises the film's levels against the substrate's, from where a common vacuum level puts them."}, "search": ["the learned potential PET-MAD, with D3's dispersion, relaxed 32 placings, and has a work of separation of 0.83 J/m² for this one", "CdSe ends, before relaxing and in one cell of its face, in CdSe, CdSe at 2.2 Å", "GeO₂ ends, before relaxing and in one cell of its face, in O, Ge₂O₂ at 1.2 Å, O at 2.4 Å"], "other_endings": [], "bonding": "shortest distance across 2.24 Å (O–Cd, the film's atom first); contacts within 1.17 times their covalent radii and 0.7 Å of both atoms' shortest: O–Cd 5.7 per nm² at 2.24–2.45 Å, Ge–Se 3.8 per nm² at 2.69 Å, Ge–Cd 1.9 per nm² at 3.07 Å", "structure": {"cell_A": [[0.0, 6.111, 0.0], [-8.642, 0.0, 0.0], [0.0, 0.0, 56.0]], "symbols": "Cd Se Cd Se Cd Se Cd Se Cd Se Cd Se Cd Se Cd Se Cd Se Cd Se Cd Se Cd Se Cd Se Cd Se Cd Se Cd Se Cd Se Cd Se Cd Se Cd Se Cd Se Cd Se O Ge Ge O O O O Ge Ge O O O O Ge Ge O O O O Ge Ge O O O O Ge Ge O O O O Ge Ge O O O O Ge Ge O O O O Ge Ge O O O O Ge Ge O O O O Ge Ge O O O O Ge Ge O O O O Ge Ge O O O O Ge Ge O O O O Ge Ge O O O O Ge Ge O O O O Ge Ge O O O O Ge Ge O O O O Ge Ge O O O", "substrate_atoms": 44, "positions_from_the_learned_potential_A": [[-4.32, 0.48, 8.09], [-2.15, 1.69, 7.35], [-2.16, 3.07, 9.58], [-4.32, 4.6, 9.75], [-4.32, 0.04, 11.9], [-2.16, 1.57, 11.82], [-2.16, 3.06, 14.01], [-4.32, 4.58, 14.01], [-4.32, 0.0, 16.17], [-2.16, 1.53, 16.17], [-2.16, 3.06, 18.33], [-4.32, 4.58, 18.33], [-4.32, 0.0, 20.49], [-2.16, 1.53, 20.49], [-2.16, 3.06, 22.65], [-4.32, 4.58, 22.65], [-4.31, 0.0, 24.8], [-2.19, 1.57, 24.85], [-2.15, 3.09, 27.07], [-4.32, 4.58, 26.93], [-4.29, 0.2, 28.91], [-1.96, 1.5, 29.13], [-8.64, 0.48, 8.09], [-6.48, 1.69, 7.35], [-6.48, 3.07, 9.58], [-8.64, 4.6, 9.75], [-8.64, 0.04, 11.9], [-6.48, 1.57, 11.82], [-6.48, 3.06, 14.01], [0.0, 4.58, 14.01], [0.0, 0.0, 16.17], [-6.48, 1.53, 16.17], [-6.48, 3.06, 18.33], [0.0, 4.58, 18.33], [0.0, 0.0, 20.49], [-6.48, 1.53, 20.49], [-6.48, 3.06, 22.65], [0.0, 4.58, 22.65], [-8.64, 0.13, 24.73], [-6.44, 1.56, 24.84], [-6.49, 3.08, 27.06], [-8.64, 4.52, 26.73], [-8.6, 5.85, 28.92], [-6.62, 1.51, 29.13], [-1.43, 1.73, 48.65], [-1.43, 4.79, 47.24], [-2.87, 1.73, 47.57], [-2.87, 3.65, 47.54], [-2.87, 5.92, 47.55], [-1.43, 1.73, 46.2], [-1.43, 4.79, 45.46], [-1.43, 1.73, 44.33], [-2.87, 4.79, 44.21], [-2.87, 0.53, 44.27], [-2.87, 2.93, 44.27], [-1.43, 4.79, 43.06], [-1.43, 1.73, 42.37], [-1.43, 4.79, 41.16], [-2.87, 1.73, 41.16], [-2.87, 3.6, 41.16], [-2.87, 5.98, 41.16], [-1.43, 1.73, 39.94], [-1.43, 4.79, 39.26], [-1.43, 1.73, 38.04], [-2.87, 4.79, 38.04], [-2.87, 0.54, 38.04], [-2.87, 2.92, 38.04], [-1.43, 4.79, 36.83], [-1.43, 1.73, 36.14], [-1.43, 4.79, 34.92], [-2.84, 1.73, 34.99], [-2.86, 3.59, 34.94], [-2.87, 5.98, 34.92], [-1.44, 1.74, 33.68], [-1.43, 4.76, 33.03], [-1.45, 1.72, 31.77], [-2.87, 4.78, 31.73], [-2.92, 0.56, 31.82], [-2.92, 2.9, 31.75], [-1.4, 4.79, 30.6], [-4.31, 1.73, 48.65], [-4.31, 4.79, 47.24], [-5.75, 1.73, 47.57], [-5.75, 3.65, 47.54], [-5.75, 5.92, 47.55], [-4.31, 1.73, 46.2], [-4.31, 4.79, 45.46], [-4.31, 1.73, 44.33], [-5.75, 4.79, 44.21], [-5.75, 0.53, 44.27], [-5.75, 2.93, 44.27], [-4.31, 4.79, 43.06], [-4.31, 1.73, 42.37], [-4.31, 4.79, 41.16], [-5.75, 1.73, 41.16], [-5.75, 3.6, 41.16], [-5.75, 5.98, 41.16], [-4.31, 1.73, 39.94], [-4.31, 4.79, 39.26], [-4.31, 1.73, 38.04], [-5.75, 4.79, 38.04], [-5.75, 0.54, 38.04], [-5.75, 2.92, 38.04], [-4.31, 4.79, 36.83], [-4.31, 1.73, 36.14], [-4.31, 4.78, 34.92], [-5.77, 1.73, 34.99], [-5.75, 3.59, 34.94], [-5.75, 5.98, 34.92], [-4.31, 1.75, 33.81], [-4.31, 4.76, 33.02], [-4.31, 1.75, 32.06], [-5.75, 4.78, 31.73], [-5.7, 0.56, 31.82], [-5.7, 2.9, 31.75], [-4.31, 4.81, 30.57], [-7.19, 1.73, 48.65], [-7.19, 4.79, 47.24], [-8.63, 1.73, 47.57], [-8.63, 3.65, 47.54], [-8.63, 5.92, 47.55], [-7.19, 1.73, 46.2], [-7.19, 4.79, 45.46], [-7.19, 1.73, 44.33], [-8.63, 4.79, 44.21], [-8.63, 0.53, 44.27], [-8.63, 2.93, 44.27], [-7.19, 4.79, 43.06], [-7.19, 1.73, 42.37], [-7.19, 4.79, 41.16], [-8.63, 1.73, 41.16], [-8.63, 3.6, 41.16], [-8.63, 5.98, 41.16], [-7.19, 1.73, 39.94], [-7.19, 4.79, 39.26], [-7.19, 1.73, 38.04], [-8.63, 4.79, 38.04], [-8.63, 0.54, 38.04], [-8.63, 2.92, 38.04], [-7.19, 4.79, 36.83], [-7.19, 1.73, 36.14], [-7.19, 4.79, 34.92], [-8.63, 1.73, 34.91], [-8.63, 3.59, 34.93], [-8.63, 5.98, 34.91], [-7.18, 1.74, 33.68], [-7.18, 4.77, 33.03], [-7.17, 1.73, 31.78], [-8.63, 4.75, 31.79], [-8.63, 0.55, 31.71], [-8.63, 2.88, 31.69], [-7.22, 4.79, 30.6]], "relaxed_positions_A": [[-4.32, 0.48, 8.09], [-2.15, 1.69, 7.35], [-2.16, 3.07, 9.58], [-4.32, 4.6, 9.75], [-4.32, 0.04, 11.9], [-2.16, 1.57, 11.82], [-2.16, 3.06, 14.01], [-4.32, 4.58, 14.01], [-4.32, 0.0, 16.17], [-2.16, 1.53, 16.17], [-2.16, 3.06, 18.33], [-4.32, 4.58, 18.33], [-4.32, 0.0, 20.49], [-2.16, 1.53, 20.49], [-2.16, 3.06, 22.65], [-4.32, 4.58, 22.65], [-4.32, 0.01, 24.78], [-2.19, 1.57, 24.85], [-2.15, 3.1, 27.06], [-4.31, 4.6, 26.94], [-4.31, 0.21, 28.92], [-1.97, 1.52, 29.15], [-8.64, 0.48, 8.09], [-6.48, 1.69, 7.35], [-6.48, 3.07, 9.58], [-8.64, 4.6, 9.75], [-8.64, 0.04, 11.9], [-6.48, 1.57, 11.82], [-6.48, 3.06, 14.01], [0.0, 4.58, 14.01], [0.0, 0.0, 16.17], [-6.48, 1.53, 16.17], [-6.48, 3.06, 18.33], [0.0, 4.58, 18.33], [0.0, 0.0, 20.49], [-6.48, 1.53, 20.49], [-6.48, 3.06, 22.65], [0.0, 4.58, 22.65], [-8.64, 0.13, 24.72], [-6.44, 1.57, 24.85], [-6.47, 3.1, 27.05], [-8.63, 4.52, 26.73], [-8.63, 5.85, 28.92], [-6.65, 1.52, 29.14], [-1.43, 1.72, 48.65], [-1.43, 4.78, 47.25], [-2.87, 1.72, 47.58], [-2.87, 3.64, 47.55], [-2.87, 5.91, 47.56], [-1.43, 1.72, 46.2], [-1.43, 4.78, 45.46], [-1.43, 1.72, 44.34], [-2.87, 4.78, 44.22], [-2.87, 0.52, 44.27], [-2.87, 2.92, 44.28], [-1.43, 4.78, 43.06], [-1.43, 1.72, 42.38], [-1.43, 4.78, 41.16], [-2.87, 1.72, 41.16], [-2.87, 3.59, 41.16], [-2.87, 5.97, 41.16], [-1.43, 1.72, 39.95], [-1.43, 4.78, 39.26], [-1.43, 1.72, 38.05], [-2.87, 4.78, 38.05], [-2.87, 0.53, 38.05], [-2.87, 2.91, 38.05], [-1.43, 4.78, 36.83], [-1.43, 1.72, 36.15], [-1.43, 4.78, 34.92], [-2.85, 1.72, 34.98], [-2.87, 3.58, 34.95], [-2.87, 5.98, 34.93], [-1.44, 1.73, 33.69], [-1.43, 4.76, 33.04], [-1.45, 1.72, 31.78], [-2.87, 4.77, 31.73], [-2.92, 0.55, 31.84], [-2.91, 2.89, 31.77], [-1.41, 4.77, 30.6], [-4.31, 1.72, 48.65], [-4.31, 4.78, 47.25], [-5.75, 1.72, 47.58], [-5.75, 3.64, 47.55], [-5.75, 5.91, 47.56], [-4.31, 1.72, 46.2], [-4.31, 4.78, 45.46], [-4.31, 1.72, 44.34], [-5.75, 4.78, 44.22], [-5.75, 0.52, 44.27], [-5.75, 2.92, 44.28], [-4.31, 4.78, 43.06], [-4.31, 1.72, 42.38], [-4.31, 4.78, 41.16], [-5.75, 1.72, 41.16], [-5.75, 3.59, 41.16], [-5.75, 5.97, 41.16], [-4.31, 1.72, 39.95], [-4.31, 4.78, 39.26], [-4.31, 1.72, 38.05], [-5.75, 4.78, 38.05], [-5.75, 0.53, 38.05], [-5.75, 2.91, 38.05], [-4.31, 4.78, 36.83], [-4.31, 1.72, 36.15], [-4.31, 4.77, 34.91], [-5.77, 1.72, 34.98], [-5.75, 3.58, 34.95], [-5.75, 5.98, 34.93], [-4.31, 1.74, 33.82], [-4.31, 4.75, 33.03], [-4.31, 1.74, 32.06], [-5.75, 4.77, 31.73], [-5.7, 0.55, 31.84], [-5.7, 2.89, 31.77], [-4.31, 4.81, 30.57], [-7.19, 1.72, 48.65], [-7.19, 4.78, 47.25], [-8.63, 1.72, 47.58], [-8.63, 3.64, 47.55], [-8.63, 5.91, 47.56], [-7.19, 1.72, 46.2], [-7.19, 4.78, 45.46], [-7.19, 1.72, 44.34], [-8.63, 4.78, 44.22], [-8.63, 0.52, 44.27], [-8.63, 2.92, 44.28], [-7.19, 4.78, 43.06], [-7.19, 1.72, 42.38], [-7.19, 4.78, 41.16], [-8.63, 1.72, 41.16], [-8.63, 3.59, 41.16], [-8.63, 5.97, 41.16], [-7.19, 1.72, 39.95], [-7.19, 4.78, 39.26], [-7.19, 1.72, 38.05], [-8.63, 4.78, 38.05], [-8.63, 0.53, 38.05], [-8.63, 2.91, 38.05], [-7.19, 4.78, 36.83], [-7.19, 1.72, 36.15], [-7.19, 4.78, 34.92], [-8.63, 1.72, 34.91], [-8.63, 3.58, 34.94], [-8.63, 5.98, 34.93], [-7.18, 1.73, 33.69], [-7.19, 4.75, 33.04], [-7.17, 1.72, 31.78], [-8.63, 4.74, 31.79], [-8.63, 0.54, 31.72], [-8.63, 2.87, 31.7], [-7.21, 4.77, 30.6]], "largest_force_eV_per_A": 0.063}, "run_times": ["structure search with the learned potential PET-MAD and D3 (152 atoms): 461 s on 16 vCPUs (AMD EPYC).", "r²SCAN+rVV10 potentials and edges of a bulk crystal in our DFT code, 2 runs (2 to 6 atoms): 4 to 6 s each on 16 vCPUs (AMD EPYC, Intel Xeon).", "HSE06 band edges of a bulk crystal in our DFT code, 2 runs (2 to 6 atoms): 5 to 11 s each on 16 vCPUs (AMD EPYC, Intel Xeon).", "r²SCAN+rVV10 relaxation of a slab in our DFT code, 3 runs (44 to 152 atoms): 63 to 845 s each on 16 vCPUs (AMD EPYC, Intel Xeon).", "r²SCAN+rVV10 single point of a slab in our DFT code, 3 runs (44 to 152 atoms): 38 to 258 s each on 16 vCPUs (AMD EPYC)."]}